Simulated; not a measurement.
{"series": "The ideal strength of D0₂₂ crystals in shear on (1 1 0) along [1 -1 1]", "what_changes": "the crystal", "about": "These values are gathered from the members' own records, and the series may have further members that aren't given here. A pair of members is compared in the methods that have both. The methods disagree on it if two put it in opposite orders, each by more than any stated margin, and it's otherwise too close to tell if one is within that margin. Signs are counted likewise. A percentage is null where the mean size is within the margin. Agreement between methods doesn't show that they're right.", "quantities": [{"quantity": "the peak stress, in GPa", "methods_and_checks": ["The ideal strength is the first peak of the true stress against the engineering strain, along a path that keeps the cell's periodicity and the symmetry that the load leaves. It is an upper bound for a crystal with no defects, and real ones usually fail far below it. Each functional followed its own path in VASP 6.6.1 (a patched build). On the cases calculated so far, the main method missed its check against published measurements, most of them taken from abstracts or at second hand: a crystal's lowest limit in shear differed from the stress at an indenter's first pop-in by 38% (1.9 GPa) at the median of 22 crystals, and was the higher in 12, and the order was right in 83% of the pairs whose measurements differ by over 30%."], "members": [{"member": "D0₂₂ NbAl3", "r2SCAN": 16.6, "PBEsol": 14.9, "RPBE": 13.8}, {"member": "D0₂₂ TaAl3", "note": "In r²SCAN the path becomes unstable at about 19.4% strain and 15.0 GPa, which is 97% of its highest stress, by a soft phonon at q = (0.333, -0.333, 0.667). Beyond that the crystal would leave this path. It may fail there, or turn into a less symmetric form that carries more, which wasn't followed.", "r2SCAN": 15.5, "PBEsol": 13.8, "RPBE": 12.6}], "agreement": {"margin": 0.2, "all methods": {"on_each_member's_sign": {"agree": 2, "disagree": 0}, "on_each_pair's_order": {"agree": 1, "disagree": 0}}, "PBEsol against r2SCAN": {"on_each_member's_sign": {"agree": 2, "disagree": 0}, "on_each_pair's_order": {"agree": 1, "disagree": 0}, "mean_difference": -1.7, "mean_absolute_difference_as_percent_of_the_mean_size": 10.6, "mean_absolute_difference_in_changes_between_members_as_percent_of_their_mean_size": 0.0}, "RPBE against r2SCAN": {"on_each_member's_sign": {"agree": 2, "disagree": 0}, "on_each_pair's_order": {"agree": 1, "disagree": 0}, "mean_difference": -2.85, "mean_absolute_difference_as_percent_of_the_mean_size": 17.8, "mean_absolute_difference_in_changes_between_members_as_percent_of_their_mean_size": 9.1}}}, {"quantity": "the strain at the peak, in per cent", "methods_and_checks": ["The ideal strength is the first peak of the true stress against the engineering strain, along a path that keeps the cell's periodicity and the symmetry that the load leaves. It is an upper bound for a crystal with no defects, and real ones usually fail far below it. Each functional followed its own path in VASP 6.6.1 (a patched build). On the cases calculated so far, the main method missed its check against published measurements, most of them taken from abstracts or at second hand: a crystal's lowest limit in shear differed from the stress at an indenter's first pop-in by 38% (1.9 GPa) at the median of 22 crystals, and was the higher in 12, and the order was right in 83% of the pairs whose measurements differ by over 30%."], "members": [{"member": "D0₂₂ NbAl3", "r2SCAN": 23.3, "PBEsol": 21.0, "RPBE": 22.5}, {"member": "D0₂₂ TaAl3", "note": "In r²SCAN the path becomes unstable at about 19.4% strain and 15.0 GPa, which is 97% of its highest stress, by a soft phonon at q = (0.333, -0.333, 0.667). Beyond that the crystal would leave this path. It may fail there, or turn into a less symmetric form that carries more, which wasn't followed.", "r2SCAN": 21.0, "PBEsol": 21.0, "RPBE": 21.0}], "agreement": {"margin": 2.0, "all methods": {"on_each_member's_sign": {"agree": 2, "disagree": 0}, "on_each_pair's_order": {"agree": 0, "disagree": 0, "too_close_to_tell": 1}}, "PBEsol against r2SCAN": {"on_each_member's_sign": {"agree": 2, "disagree": 0}, "on_each_pair's_order": {"agree": 0, "disagree": 0, "too_close_to_tell": 1}, "mean_difference": -1.15, "mean_absolute_difference_as_percent_of_the_mean_size": 5.2, "mean_absolute_difference_in_changes_between_members_as_percent_of_their_mean_size": 100.0}, "RPBE against r2SCAN": {"on_each_member's_sign": {"agree": 2, "disagree": 0}, "on_each_pair's_order": {"agree": 0, "disagree": 0, "too_close_to_tell": 1}, "mean_difference": -0.4, "mean_absolute_difference_as_percent_of_the_mean_size": 1.8, "mean_absolute_difference_in_changes_between_members_as_percent_of_their_mean_size": 34.8}}}]}